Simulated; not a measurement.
{"series": "Local modes of C_S–N_S(-1) across hosts", "what_changes": "the host", "about": "These values are gathered from the members' own records, and the series may have further members that aren't given here. A pair of members is compared in the methods that have both. The methods disagree on it if two put it in opposite orders, each by more than any stated margin, and it's otherwise too close to tell if one is within that margin. Signs are counted likewise. A percentage is null where the mean size is within the margin. Agreement between methods doesn't show that they're right.", "quantities": [{"quantity": "the harmonic wavenumber of the highest local vibrational mode of the defect's light atoms and their neighbours, in cm⁻¹", "methods_and_checks": ["Plane-wave PAW DFT in VASP, by finite displacements, in cells of 64 to 224 sites. Each method relaxes the defect itself, on one fixed lattice. A mode counts as local only outside the host's phonon bands, so a defect with none may still vibrate faster than one whose mode lies in a gap between them. Another method's value is for the mode that is highest in r²SCAN, though it may not be that method's own highest. It's r²SCAN's value times their ratio, which may be from a smaller cell or fewer k-points. A small v is a vacancy. For modes of heavier atoms, r²SCAN passed a check against 45 measured lines in semiconductors, with none in an oxide. It found no mode for one. Its harmonic values of the rest were 2.0% off on average and 9% at worst, and its changes between defects in one host were 8% off, with the right sign in 269 of the 270 that were over 3%. HSE06 was about 2% off, and PBEsol and RPBE 3 to 4% too low."], "members": [{"member": "bulk 2H-MoS₂", "note": "In r²SCAN it lies 54% above the host's phonon bands. The light atom with the largest share is C (92%), which is nearest to N at 1.57 Å and Mo at 2.02 Å.", "r²SCAN": 734.0, "HSE06": 751.0, "PBEsol": 718.0, "RPBE": 717.0}, {"member": "bulk 2H-WS₂", "note": "In r²SCAN it lies 68% above the host's phonon bands. The light atom with the largest share is C (96%), which is nearest to N at 1.66 Å and W at 2.03 Å.", "r²SCAN": 755.0, "HSE06": 773.0, "PBEsol": 740.0, "RPBE": 736.0}], "agreement": {"margin": 10.0, "all methods": {"on_each_member's_sign": {"agree": 2, "disagree": 0}, "on_each_pair's_order": {"agree": 1, "disagree": 0}}, "HSE06 against r²SCAN": {"on_each_member's_sign": {"agree": 2, "disagree": 0}, "on_each_pair's_order": {"agree": 1, "disagree": 0}, "mean_difference": 17.5, "mean_absolute_difference_as_percent_of_the_mean_size": 2.4, "mean_absolute_difference_in_changes_between_members_as_percent_of_their_mean_size": 4.8}, "PBEsol against r²SCAN": {"on_each_member's_sign": {"agree": 2, "disagree": 0}, "on_each_pair's_order": {"agree": 1, "disagree": 0}, "mean_difference": -15.5, "mean_absolute_difference_as_percent_of_the_mean_size": 2.1, "mean_absolute_difference_in_changes_between_members_as_percent_of_their_mean_size": 4.8}, "RPBE against r²SCAN": {"on_each_member's_sign": {"agree": 2, "disagree": 0}, "on_each_pair's_order": {"agree": 1, "disagree": 0}, "mean_difference": -18.0, "mean_absolute_difference_as_percent_of_the_mean_size": 2.4, "mean_absolute_difference_in_changes_between_members_as_percent_of_their_mean_size": 9.5}}}]}